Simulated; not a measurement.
{"formula": "Ti9In3C2", "space_group": "P-3m1", "property": "magnetic ground state among collinear orders", "method": {"name": "r²SCAN", "program": "dft", "known_error": "On metals with no moment on V to Ni or in an f shell in our tests, it told rightly whether a magnet has a net moment or is an antiferromagnet in 4 of 7, gave moments to 7 of 18 that have no magnetic order, and made weak magnets' moments several times too large. Its competing phases and elements may have used any of our builds. Put on one zero, their energies agreed within 0.13 meV per atom in nine of ten, but about one magnetic run in fifty ended in another state."}, "notes": ["The moments are spins alone, and a site's is that within a sphere whose radius is about 0.4 of its atom's shortest bond.", "A label such as Ti1 counts that element's sites, in the structure's order.", "r²SCAN can give a metal moments that are too large, or that the real one lacks, and can choose the wrong order."], "caution": "Some of these results are doubtful; see the notes after them.", "structure": {"cell": {"a": 5.967, "c": 7.31}, "sites": [["Ti", "3e", 0.5, 0, 0], ["Ti", "6i", 0.1646, 0.8354, 0.3353], ["In", "1a", 0, 0, 0], ["In", "2d", "1/3", "2/3", 0.666], ["C", "2d", "1/3", "2/3", 0.1694]], "relaxed_in": "r²SCAN", "starting_structure": "a guess, made by putting other elements into another crystal's structure, and relaxing or resizing it with learned potentials"}, "values": {"magnetic_order": "ferromagnetic", "kind_of_order_is_decided_in_this_method": false, "net_moment_μB_per_formula_unit": 6.42, "magnetisation_T": 0.33, "site_moments_μB": {"Ti1": 0.23, "Ti2": 0.52, "In1": -0.04, "In2": -0.04, "C": -0.06}, "spin_polarisation_at_fermi_level_percent": -8, "list_of_orders": [{"order": "parallel spins", "energy_meV_per_magnetic_atom": 0}, {"order": "spins opposed in all of the Ti2–Ti2 pairs at 2.95 Å and all at 3.02 Å (0.3 μB on only 4/9 of the Ti)", "energy_meV_per_magnetic_atom": 9.7}, {"order": "spins opposed in half of the Ti2–Ti2 pairs at 2.95 Å, all of the Ti1–Ti2 pairs at 3.00 Å and none of the Ti2–Ti2 pairs at 3.02 Å (0.2 μB on Ti)", "energy_meV_per_magnetic_atom": 10.8}]}, "ground_state": {"method": "r²SCAN", "program": "dft", "energy_above_hull_meV_per_atom": 19}, "notes_on_the_results": {"notes": ["By their coarse meshes of k-points, the list's energies can be several meV off.", "The polarisation is averaged over about 0.1 eV, and is negative since it favours the minority spin.", "The magnetic order is undecided, since the lowest states are too close to rank with confidence. One of them has a net moment of 0.3 μB per formula unit, and the values are for another.", "This is the lowest state found from 11 collinear starts. The list's distances and energies, per magnetic atom, are from rougher runs with fewer k-points, on the structure relaxed from parallel spins. With the two compared states relaxed and with the full k-points, the best other state (spins opposed in all of the Ti2–Ti2 pairs at 2.95 Å, half of Ti1–Ti2 at 3.00 Å and all of Ti2–Ti2 at 3.02 Å) lies 1.5 meV per magnetic atom higher. The list leaves out further states, from +13.4 up. The atoms that count as magnetic here are 2/3 of the Ti.", "The best other state has relaxed into a structure that differs from the ground state's by a strain of up to 2.4% and shifts of up to 0.12 Å. A start with parallel spins that is relaxed from there reaches no clearly lower form."]}}